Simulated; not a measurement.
{"reaction": "Ti(CH3CH(CH3)O)4 + Al(CH3)3 → Ti(CH3CH(CH3)O)3(CH3) + Al(CH3CH(CH3)O)(CH3)2", "what": "Exchange of ligands in the gas: CH3CH(CH3)O on Ti changes places with CH3 on the Al of Al(CH3)3.", "abbreviations": {"CH3CH(CH3)O": "isopropoxide"}, "about": "One reaction of two uncharged molecules in the gas. The first is a precursor for atomic layer or chemical vapour deposition, a fragment of one or the product of its earlier exchanges, and the other a co-reactant, etchant, by-product or radical that it may meet. Such reactions run where doses overlap, and are only analogues of those on a surface. The reaction was listed by rule, so the same pair may react faster in another way, and its molecules may never have been made. Each is taken as a monomer, though some, such as BH3 and many of Al's, dimerise. Formulas show which atoms are joined, and no multiple bonds.", "method": {"program": "PySCF 2.15.1, in Gaussian basis sets with density fitting. Elements beyond Kr have scalar-relativistic core potentials, and lighter ones no relativity.", "search": "The learned potential OrbMol-v2 searched each molecule's shapes, conformers and spins. It sought the path from random guesses with the bonds half made, and by drawing the free molecules together, and followed each saddle down on both sides. Isomers of one complex are taken to interconvert freely.", "structures": "The lowest few forms of each molecule and the lowest path's saddles were relaxed in ωB97X-D3(BJ), in def2-TZVP with def2-SVP on C and H. So were that path's intermediates, and the reactants' complex and the deepest one where the potential binds them by over 34 kJ/mol, in one whole spin. That functional also gave the harmonic vibrations (by finite differences), the dipoles, the Mayer bond orders and the Hirshfeld charges, whose free atoms are spherical, spin-restricted Hartree–Fock ones.", "energies": "Single points on those structures in def2-TZVPD, with no counterpoise correction. ωB97M-V is the main method, and each molecule has the spin that is lowest in it. Open shells are unrestricted, and so is a singlet saddle, pair's complex or molecule with a partly filled d shell, where ωB97X-D3(BJ) finds that lower. Those states were tested for stability only in that functional, from which the others start. The d⁰ molecules of Cr, Ru and Os were tested too, unless a doubt says otherwise, but are taken as open shells only where all four functionals prefer that by 8 kJ/mol or more, since exact exchange favours it. Other singlet molecules are restricted and untested. r²SCAN has no exact exchange, and usually puts barriers too low. Spin–orbit coupling is left out, but for the levels of free O, OH and halogen atoms, which are from separate first-order PBE0 runs in our DFT code.", "thermal_terms": "Ideal gases at 1 bar, of rigid rotors with unscaled harmonic vibrations, each in one conformer. The entropy of modes under about 100 cm⁻¹ is damped by Grimme's formula. All the methods share these terms.", "rates": "Transition-state theory from the free reactants over each saddle, with Eckart's tunnelling. That is in series with their meeting, as hard spheres 5 Å across, and with the products' parting, by detailed balance with such a meeting (or for a single product, with its falling apart at kT/h). They're forward rates, in the limit of high pressure, with any complex in a steady state. An error of 10 kJ/mol changes one eightfold at 300 °C. The shared entropies' error can be tenfold too, and isn't in the spread."}, "known_errors": ["Against measurements on small molecules, ωB97M-V missed three of our five marks. Its reaction enthalpies are off by 7 kJ/mol on average (8%) in 27 cases with no transition metal, which passed, and by 20 (24%) in 14 with one, which missed. Its 16 rates of abstraction are off threefold on average, which passed. Its 12 other rates are off twentyfold, and their changes between like cases by 106%, which missed. The worst are its only two of transition metals: Ti(NMe2)4 with NH3 is ten million times too slow, for no known reason, and Fe(CO)4 with H2, which changes spin, 20,000 times too fast. Its 20 activation energies are off by 7 kJ/mol (42%), which missed. In that order CCSD(T), which lacks that Ti case, is off by 6%, 16%, elevenfold, eightfold and 21%. Four more cases have no calculated rate. Nearly all the rates are of silanes and germanes, and none is of Mo, W, Ru, Rh or Ir, nor of an exchange between centres, a silylation, an addition to an oxo or a transfer of O.", "In 47 random cases with a rate, most of them small, a separate search from other random starts gave one over ten times higher in 1 (2%), by 300,000 times, and over ten times lower in 2.", "DFT refines only the potential's lowest saddle for a stage, unless that fails. "], "molecules": {"Ti(CH3CH(CH3)O)4": {"spin": "singlet", "reacting_bonds": ["Ti–O 1.80 Å, order 0.97"], "dipole_D": 1.96, "symmetry_number": 1}, "Al(CH3)3": {"spin": "singlet", "reacting_bonds": ["Al–C 1.96 Å, order 1.05"], "dipole_D": 0.01, "symmetry_number": 6}, "Ti(CH3CH(CH3)O)3(CH3)": {"spin": "singlet", "reacting_bonds": ["Ti–C 2.08 Å, order 1.14"], "dipole_D": 2.63, "symmetry_number": 3}, "Al(CH3CH(CH3)O)(CH3)2": {"spin": "singlet", "reacting_bonds": ["Al–O 1.70 Å, order 1.14"], "charges_e": ["Al +0.61"], "dipole_D": 0.99, "symmetry_number": 1}}, "reaction_enthalpy_at_298_K_kJ_mol": {"ωB97M-V": 8.1, "PW6B95-D3(BJ)": 13.2, "PBE0-D3(BJ)": 13.9, "r²SCAN-D4": 14.5, "range": "6.4 kJ/mol, 52% of their mean size", "signs": "agree"}, "of_which_zero_point_kJ_mol": 1.2, "reaction_entropy_at_298_K_J_mol_K": 21.9, "ωB97M-V_reaction_free_energy_at_1_bar_kJ_mol": {"100 °C": -0.4, "200 °C": -3.0, "300 °C": -5.8, "400 °C": -8.6}, "paths": [{"whole_spin": "singlet", "tries": 100, "path": "The lowest found. A lower one may exist.", "stages": [{"no_barrier": "On the potential the free products can fall together into the reactants' complex with no barrier. ωB97X-D3(BJ) single points at 25 places on that approach, from +14 to -135 kJ/mol over those molecules in their lowest spins, show none over 4 kJ/mol, though one between two of them wouldn't show, and that functional and basis tend to bind more than ωB97M-V does."}], "lowest_complexes_found": [{"what": "the products' complex", "enthalpy_over_the_free_reactants_at_298_K_kJ_mol": {"ωB97M-V": -176.9, "PW6B95-D3(BJ)": -172.6, "PBE0-D3(BJ)": -161.5, "r²SCAN-D4": -163.3, "range": "15.4 kJ/mol, 9% of their mean size", "signs": "agree"}, "entropy_at_298_K_J_mol_K": -220.8, "parting": ["Ti–O 2.04 Å, order 0.42", "Al–C 4.01 Å, order 0.00"], "forming": ["Ti–C 2.08 Å, order 1.17", "Al–O 1.82 Å, order 0.61"], "other_bonds_between_the_two": ["O–Al 1.84 Å, order 0.58"], "charge_on_the_first_reactants_atoms_e": 0.15}, {"what": "the reactants' complex", "enthalpy_over_the_free_reactants_at_298_K_kJ_mol": {"ωB97M-V": -110.5, "PW6B95-D3(BJ)": -110.3, "PBE0-D3(BJ)": -106.8, "r²SCAN-D4": -111.0, "range": "4.2 kJ/mol, 4% of their mean size", "signs": "agree"}, "entropy_at_298_K_J_mol_K": -192.2, "parting": ["Ti–O 1.91 Å, order 0.57", "Al–C 1.99 Å, order 0.96"], "forming": ["Ti–C 3.12 Å, order 0.09", "Al–O 1.91 Å, order 0.44"], "charge_on_the_first_reactants_atoms_e": 0.28}]}], "rates": {"no_saddle": "The methods enter only by the reaction's free energy, so their agreement says nothing of the rate's error.", "°C": [100, 200, 300, 400], "log10_rate_constant_cm3_per_molecule_and_s": {"ωB97M-V": [-9.8, -9.7, -9.6, -9.5], "PW6B95-D3(BJ)": [-10.3, -10.0, -9.7, -9.6], "PBE0-D3(BJ)": [-10.4, -10.0, -9.8, -9.6], "r²SCAN-D4": [-10.5, -10.1, -9.8, -9.7], "range": [0.7, 0.4, 0.2, 0.2]}, "ωB97M-V_log10_chance_per_collision": [-0.3, -0.2, -0.1, -0.1], "ωB97M-V_limited_at_300_°C_by": "the reactants' meeting, so this is only a ceiling, and the need to line up can make the real rate far lower"}, "doubts": ["Some of these results are doubtful; see the notes after them."], "notes_on_the_results": {"doubts": ["At 100 °C and 1 bar a complex's free energy in ωB97M-V is 95 kJ/mol under both the free reactants' and the products'. So once collisions have cooled it the pair can be held there, and the products may come far more slowly than this rate, which counts only free reactants."]}, "run_times": ["search over shapes, conformers and spins, with the learned potential OrbMol-v2, 2 runs (38 to 45 atoms): 195 to 238 s each on 16 vCPUs (AMD EPYC).", "ωB97X-D3(BJ) relaxations and vibrations, and single points in four functionals, in PySCF (45 atoms): 8,391 s on 32 vCPUs (Intel Xeon).", "search over shapes, conformers and spins, with the learned potential OrbMol-v2, 2 runs (13 to 20 atoms): 26 to 70 s each on 4 vCPUs (AMD EPYC).", "ωB97X-D3(BJ) relaxations and vibrations, and single points in four functionals, in PySCF (13 atoms): 320 s on 4 vCPUs (AMD EPYC).", "ωB97X-D3(BJ) relaxations and vibrations, and single points in four functionals, in PySCF (38 atoms): 6,280 s on 16 vCPUs (AMD EPYC).", "ωB97X-D3(BJ) relaxations and vibrations, and single points in four functionals, in PySCF (20 atoms): 726 s on 8 vCPUs (AMD EPYC).", "search for a reaction's path, with the learned potential OrbMol-v2 (58 atoms): 4,964 s on 16 vCPUs (AMD EPYC).", "ωB97X-D3(BJ) single points along a path, in PySCF (58 atoms): 3,353 s on 32 vCPUs (Intel Xeon).", "ωB97X-D3(BJ) relaxation of a complex, its vibrations, and single points in four functionals, in PySCF, 2 runs (58 atoms): 38,019 to 54,961 s each on 32 vCPUs (AMD EPYC, Intel Xeon)."]}